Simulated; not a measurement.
{"series": "Adsorption of compounds of B on hydroxylated anatase TiO₂(001), with 4.7 terminal OH per nm²", "what_changes": "the ligands", "about": "These values are gathered from the members' own records, and the series may have further members that aren't given here. A pair of members is compared in the methods that have both. The methods disagree on it if two put it in opposite orders, each by more than any stated margin, and it's otherwise too close to tell if one is within that margin. Signs are counted likewise. A percentage is null where the mean size is within the margin. Agreement between methods doesn't show that they're right.", "quantities": [{"quantity": "adsorption energy, in eV", "methods_and_checks": ["Plane-wave PAW DFT, with one adsorbate in a periodic slab's cell. A learned potential proposed the poses, r²SCAN+rVV10 relaxed the best, and the other functionals took its lowest structure, which they relaxed again on metals and left as it was elsewhere, so another form may be lower in them. Each value is for the lowest structure found in which the adsorbate stays whole, counted from the clean slab and the free adsorbate, and is negative for binding. A member that reacted in every start, or in effect in its lowest structure, is missing. Reactions weren't searched for and no barrier was calculated, so a member with no remark on a lower product may be only metastable too. Members can also differ in their cell, as each one's coverage shows, and unlike surfaces in their slab's thickness and in how fully they're ended."], "members": [{"member": "BH3", "note": "0.8 per nm²; B bonded to the surface's O at 1.53 Å; counted from the monomer, though its vapour can be largely dimers; the search also met a lower product of a reaction, at -1.32 eV in r²SCAN+rVV10; that product may have a partly filled band, so its energy may depend more than usual on the coverage; its class is unchecked against measurements; its own record has a doubt", "r²SCAN+rVV10": -1.26, "rev-vdW-DF2": -1.16, "RPBE-D3": -1.08, "HSE06-D3": -1.34, "ωB97M-V": -1.15}, {"member": "BF3", "note": "0.8 per nm²; B bonded to the surface's O at 1.55 Å, hydrogen-bonded; its class is unchecked against measurements", "r²SCAN+rVV10": -1.0, "rev-vdW-DF2": -0.84, "RPBE-D3": -0.69, "HSE06-D3": -0.97, "ωB97M-V": -0.95}, {"member": "BMe3", "note": "0.8 per nm²; B bonded to the surface's O at 1.71 Å; its class is unchecked against measurements", "r²SCAN+rVV10": -0.51, "rev-vdW-DF2": -0.42, "RPBE-D3": -0.43, "HSE06-D3": -0.58, "ωB97M-V": -0.51}], "agreement": {"margin": 0.05, "all methods": {"on_each_member's_sign": {"agree": 3, "disagree": 0}, "on_each_pair's_order": {"agree": 3, "disagree": 0}}, "rev-vdW-DF2 against r²SCAN+rVV10": {"on_each_member's_sign": {"agree": 3, "disagree": 0}, "on_each_pair's_order": {"agree": 3, "disagree": 0}, "mean_difference": 0.117, "mean_absolute_difference_as_percent_of_the_mean_size": 12.6, "mean_absolute_difference_in_changes_between_members_as_percent_of_their_mean_size": 9.3}, "RPBE-D3 against r²SCAN+rVV10": {"on_each_member's_sign": {"agree": 3, "disagree": 0}, "on_each_pair's_order": {"agree": 3, "disagree": 0}, "mean_difference": 0.19, "mean_absolute_difference_as_percent_of_the_mean_size": 20.6, "mean_absolute_difference_in_changes_between_members_as_percent_of_their_mean_size": 30.7}, "HSE06-D3 against r²SCAN+rVV10": {"on_each_member's_sign": {"agree": 3, "disagree": 0}, "on_each_pair's_order": {"agree": 3, "disagree": 0}, "mean_difference": -0.04, "mean_absolute_difference_as_percent_of_the_mean_size": 6.5, "mean_absolute_difference_in_changes_between_members_as_percent_of_their_mean_size": 14.7}, "ωB97M-V against r²SCAN+rVV10": {"on_each_member's_sign": {"agree": 3, "disagree": 0}, "on_each_pair's_order": {"agree": 3, "disagree": 0}, "mean_difference": 0.0533, "mean_absolute_difference_as_percent_of_the_mean_size": 5.8, "mean_absolute_difference_in_changes_between_members_as_percent_of_their_mean_size": 14.7}}}]}